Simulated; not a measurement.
{"film": "amorphous In₂O₃", "defect": "one added F", "series": "Added F atoms in amorphous In₂O₃, from site to site", "method": "Plane-wave PAW DFT in our DFT code, at the one k-point (¼, ¼, ¼) and at the film's own fixed lattice. r²SCAN found the structures, with the middle of a smooth cutoff at 330 eV in the searches and then at 540 eV. HSE06, DD-PBE0 and HISS are single points at those structures, at 510 eV. DD-PBE0 has 1/ε∞ = 0.243 of exact exchange, by the film's calculated ε∞, and HISS is a double range-separated hybrid. An even number of electrons was relaxed without spin, and then tested for a lower magnetic state in r²SCAN, but not in the hybrids. \"HSE06, relaxed\" is no single point, but has each structure converged again in HSE06. At each charge DFT relaxed starting structures about the site. Where a first round of those gave a form of the wanted sort, with an even number of electrons, a learned potential proposed more. The lowest form of that sort was taken, which needn't be the lowest in the cell. Where hops were searched, it then settled, step by step, into any lower minimum that it reaches with its charge kept, either over less than 0.2 eV or, if that minimum is no hop away, by a way no higher than its lowest hop. The film wasn't annealed about it. Only the ion F⁻ was searched, between the film's atoms or in the place of an O that it pushes out. The first starts lay within about 3.5 Å of the chosen O, and were followed wherever they relaxed to. A hop moves the defect by over 1.5 Å, or changes which anions are bonded to each other. It keeps its charge all the way, and in r²SCAN has a barrier back of at least 0.15 eV. Ways on which the charge leaves for a band weren't aimed at, and don't count. A move of under 2.5 Å counts only if the ion both loses a metal and gains one. Changing places with an O was hardly searched. A hop may only cross the void that it's in, and leaving that can take several times as much, so the lowest doesn't show how mobile it is. A hop's barrier is r²SCAN's highest saddle over the start, with no zero-point energy or correction for images. Where it has several, those within 0.1 eV of that one were tested too, and some lower ones, as where its prefactor is large. Its rate adds the waiting time over any of them that lengthens the wait by a quarter or more in some method. An untested one may still be the slowest. A rate is along that one way, and counts no time in any minimum but the start. A hop's end may fall further. A single hop may be undone, so these aren't the activation energies of diffusion. Climbing-image nudged elastic bands (NEBs) ran towards the likeliest neighbouring minima. A saddle was sought at each hump, and any that converged was relaxed down both sides, until saddles, or NEBs with no hump, joined the two ends, or a few rounds had run. The lowest hops found are given, with each sort of end in turn. Rates are from harmonic transition-state theory with quantum modes and no thermal expansion, times Skodje and Truhlar's tunnelling factor for a parabolic barrier. A prefactor is one saddle's rate divided by exp(−barrier/kT), so it includes the zero-point energy, which the barrier leaves out. Every method's rate has r²SCAN's prefactor, in which any other mode within 15 cm⁻¹ of zero counts as 15. The modes are the whole cell's, at the lower cutoff. Structures and charges are r²SCAN's. A way that was still unjoined after a few rounds of NEBs was dropped, unless those put it under every joined hop, in which case more were run. In, Ga and Zn count as bonded to O, F or N within 2.65, 2.35 and 2.5 Å, and to Cl within 0.35 more. Two anions are bonded within 2.1 Å, or 2.3 with Cl. A metal's count of O leaves out an added O₂. Its bond to O is broken or made if it passes that length by 0.15 Å on both sides.", "film's_making": "The film is modelled by 7 cubic, periodic and stoichiometric cells of 180 atoms, with no surface and no hydrogen of their own. A learned potential cooled each from a melt, at 30 K/ps from 1,900 to 700 K, at no pressure. Most compositions were cooled more slowly, but those like this one then tend to crystallise. 5 more of this film's cells were dropped for beginning to crystallise. r²SCAN relaxed the cells to zero pressure, though a cube keeps a shear stress of about 1 GPa, and aged them: it put a vacancy (neutral, and +2) or a proton at each O, or a hydride beside each metal atom, relaxed, undid that and relaxed again, and kept any form that was over 0.04 eV lower with no O–O or metal–metal bond. A wider search can still find lower ones. A sputtered or ALD film isn't made so, and its structure may differ.", "known_errors": "At 14 sites of seven such defects in two compositions, r²SCAN's search was repeated with about twice the starts and paths. Two, of F and Cl in an O's place, found lower starts and hadn't ended. Of the others' 14 lowest barriers, eight stayed within 0.05 eV, and six fell, by 3 to 23%, so a lower hop is often missed. Converged again in cells four times as large, in r²SCAN at the lower cutoff, 13 barriers moved by 0.06 eV (root mean square; 4% of their mean), and one of them by about 20%. Another, which moves 26 atoms, didn't converge there. At the same structures, 94 r²SCAN barriers, none of them O₂'s, differed in VASP by 0.05 eV (root mean square; 4% of their mean), and the oxide ion's by 9%. Against the RPA at the same structures, 131 barriers of F, Cl, N₂ and the oxide ion differed by 8% in r²SCAN, 4% in HSE06, 5% in DD-PBE0 and 14% in HISS (root mean squares, over their mean of 1.3 eV). These defects' prefactors weren't tested, and nor was the harmonic approximation.", "lab_check": "We know of no measured barrier or rate that is surely this defect's, so these values are unchecked.", "cell": {"atoms": "In72 O108", "side_Å": 13.55, "film's_density_g/cm³": 6.77}, "site": "cell 2, site 152, an O that was chosen at random, apart from its cell's others, though its defect then led to a lower form of the cell", "charges": [{"charge": "−1", "start": {"it_is": "a fluoride ion", "its_anions": [{"atom": "F", "its_metals_(and_how_many_O_each_has)": "In at 2.13 Å (4 O), In at 2.24 Å (5 O), In at 2.63 Å (5 O)", "Bader_charge_e": -0.8}]}, "search": "21 relaxations at neighbouring places, 27 NEBs and 30 saddles, some of which may be the same", "hops": [{"hop": "F moves to another place", "its_move_Å": 3.92, "its_metals": {"kept": "none", "lost": "In3", "gained": "In2"}, "saddles_on_the_way": 1, "film's_change": {"furthest_move": "F by 3.92 Å", "move_over_0.5_Å": "1 F", "bonds_broken": "1 In–O"}, "saddle": {"its_unstable_mode_moves_most": "F", "its_anions": [{"atom": "F", "its_metals_(and_how_many_O_each_has)": "In at 2.18 Å (4 O), In at 2.23 Å (4 O)", "Bader_charge_e": -0.82}], "atoms_within_3.5_Å_of_the_moving_F_xyz": "F 0.00 0.00 0.00; In -0.57 0.65 2.00; In 0.90 0.54 -1.96; O 1.15 -0.75 2.20; O -1.11 0.86 -2.20; O 2.54 -0.08 -0.82; O -1.50 -1.24 1.90; In 0.13 -2.47 1.25; In 2.70 0.16 1.19; O -1.43 2.36 1.28; O 1.65 -2.79 -0.27; In -2.23 -0.91 -2.19", "imaginary_wavenumber_cm⁻¹": 82}, "end": {"it_is": "a fluoride ion", "its_anions": [{"atom": "F", "its_metals_(and_how_many_O_each_has)": "In at 2.19 Å (5 O), In at 2.20 Å (5 O)", "Bader_charge_e": -0.81}]}, "end_over_the_start_eV": {"r²SCAN": 0.42, "HSE06": 0.42, "DD-PBE0": 0.42, "HISS": 0.47, "HSE06, relaxed": 0.43}, "barrier_eV": {"r²SCAN": 1.11, "HSE06": 1.08, "DD-PBE0": 1.09, "HISS": 1.1, "HSE06, relaxed": 1.1}, "barrier's_range_across_methods": {"eV": 0.03, "percent_of_their_mean": 2}, "zero-point_change_eV": 0.01, "rates": {"100 °C": {"prefactor_THz": 0.58, "log10_of_the_rate_per_second": {"r²SCAN": -3.2, "HSE06": -2.9, "DD-PBE0": -2.9, "HISS": -3.1, "HSE06, relaxed": -3.1}, "range_in_decades": 0.3}, "250 °C": {"prefactor_THz": 0.63, "log10_of_the_rate_per_second": {"r²SCAN": 1.1, "HSE06": 1.4, "DD-PBE0": 1.3, "HISS": 1.2, "HSE06, relaxed": 1.2}, "range_in_decades": 0.2}, "400 °C": {"prefactor_THz": 0.66, "log10_of_the_rate_per_second": {"r²SCAN": 3.5, "HSE06": 3.7, "DD-PBE0": 3.7, "HISS": 3.6, "HSE06, relaxed": 3.6}, "range_in_decades": 0.2}}}, {"hop": "F moves to another place", "its_move_Å": 4.21, "its_metals": {"kept": "none", "lost": "In3", "gained": "In3"}, "saddles_on_the_way": 1, "film's_change": {"furthest_move": "F by 4.21 Å", "move_over_0.5_Å": "1 F, 5 O and 1 In", "bonds_broken": "6 In–O", "bonds_made": "4 In–O"}, "saddle": {"its_unstable_mode_moves_most": "F", "its_anions": [{"atom": "F", "its_metals_(and_how_many_O_each_has)": "In at 2.34 Å (5 O), In at 2.44 Å (5 O), In at 2.54 Å (5 O)", "Bader_charge_e": -0.83}], "atoms_within_3.5_Å_of_the_moving_F_xyz": "F 0.00 0.00 0.00; In 0.71 -2.02 -0.93; In 2.31 0.63 0.51; In -2.47 -0.58 -0.07; O 2.15 -0.52 -1.25; O -1.16 -2.30 -0.08; O -2.08 1.53 0.09; In -0.21 2.66 0.46; O 1.42 2.18 -0.90; O 1.06 1.67 1.97; In 1.03 0.72 -2.52; O -1.73 -0.47 2.63; O -0.10 -0.98 -3.16", "imaginary_wavenumber_cm⁻¹": 96}, "end": {"it_is": "a fluoride ion", "its_anions": [{"atom": "F", "its_metals_(and_how_many_O_each_has)": "In at 2.28 Å (5 O), In at 2.29 Å (5 O), In at 2.31 Å (5 O)", "Bader_charge_e": -0.82}]}, "end_over_the_start_eV": {"r²SCAN": 0.81, "HSE06": 0.82, "DD-PBE0": 0.82, "HISS": 0.86, "HSE06, relaxed": 0.82}, "barrier_eV": {"r²SCAN": 1.54, "HSE06": 1.7, "DD-PBE0": 1.7, "HISS": 2.02, "HSE06, relaxed": 1.69}, "barrier's_range_across_methods": {"eV": 0.48, "percent_of_their_mean": 28}, "zero-point_change_eV": -0.06, "rates": {"100 °C": {"prefactor_THz": 200.0, "log10_of_the_rate_per_second": {"r²SCAN": -6.5, "HSE06": -8.7, "DD-PBE0": -8.6, "HISS": -13.0, "HSE06, relaxed": -8.5}, "range_in_decades": 6.5}, "250 °C": {"prefactor_THz": 160.0, "log10_of_the_rate_per_second": {"r²SCAN": -0.6, "HSE06": -2.2, "DD-PBE0": -2.1, "HISS": -5.3, "HSE06, relaxed": -2.1}, "range_in_decades": 4.7}, "400 °C": {"prefactor_THz": 150.0, "log10_of_the_rate_per_second": {"r²SCAN": 2.6, "HSE06": 1.4, "DD-PBE0": 1.5, "HISS": -1.0, "HSE06, relaxed": 1.5}, "range_in_decades": 3.6}}}], "barriers_of_the_other_hops_that_were_found,_in_r²SCAN_at_the_lower_cutoff_eV": [1.91, 2.04, 2.08, 2.36]}], "note_on_the_runs": "A run of rough relaxations has up to four, with the time of all and the steps of the longest.", "run_times": ["rough r²SCAN relaxations of a search, in our DFT code, 6 runs (181 atoms): 161 to 1,451 s each on 4 vCPUs (AMD EPYC, AMD EPYC 9755, Intel Xeon).", "rough r²SCAN bands, with their saddles and descents, in our DFT code, 27 runs (181 atoms): 297 to 14,868 s each on 4 vCPUs (AMD EPYC, AMD EPYC 9755, Intel Xeon).", "r²SCAN saddle search and single point, in our DFT code, 2 runs (181 atoms): 313 to 440 s each on 8 vCPUs (AMD EPYC, Intel Xeon).", "single points in HSE06, DD-PBE0, HISS, with the search for lower states, in our DFT code, 4 runs (181 atoms): 40 to 59 s each on one H100.", "HSE06 saddle search and single point, in our DFT code, 2 runs (181 atoms): 31 to 38 s each on one H100.", "r²SCAN relaxation and single point, in our DFT code, 2 runs (181 atoms): 215 to 346 s each on 8 vCPUs (AMD EPYC, AMD EPYC 9755).", "HSE06 relaxation and single point, in our DFT code, 2 runs (181 atoms): 22 to 29 s each on one H100.", "the whole cell's rough r²SCAN force constants, by finite differences, in our DFT code, 3 runs (181 atoms): 229 to 238 s each on one H100."]}